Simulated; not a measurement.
{"material": "P4/nmm LaCuOSe(102) on Fm-3m BaO(100)", "family": "junctions of semiconductors and insulators", "design": {"substrate": "BaO", "film": "LaCuOSe", "fit": 1}, "method": "One abrupt interface between two stoichiometric slabs in vacuum, at 0 K, with the film strained to the substrate. Indices are on the axes of each space group's standard setting. Each crystal was relaxed beforehand in r²SCAN+rVV10 in VASP. The learned potential PET-MAD ranked its faces and endings, and with D3 chose the arrangement, and but for magnetic metals and some other magnets set the film's thinning and inner displacements and each slab's far face, which DFT holds as they are. r²SCAN+rVV10 in our DFT code (PAW, 480 eV, dipole correction) relaxed up to 6 Å on each side of the interface, and the same atoms of each slab alone, for up to three pairs of endings. The values are those of the pair with the highest work of separation less the cost of its two cuts, which is the potential's less what the bare slabs gain in DFT. Band edges are those of the unstrained bulk crystals in HSE06, plus any spin–orbit shift from r²SCAN in VASP, lined up by the atoms' potentials in each slab's middle, and followed to the interface along any field there.", "check_against_measurements": {"summary": "The valence offsets were compared with published measurements on 103 pairs, whatever face was measured, and the conduction offsets on 40, many of them derived from measured gaps. They were 0.91 and 0.93 eV off (root mean square). Half of the valence offsets were within 0.38 eV, but 19 missed by over 1 eV, and the worst by 3.9 eV. Sorted afterwards, those with a face that is said to be made neutral by a partly filled plane, or with a warning of a field, did no better than predicting no change, and those with a gap of over 6 eV were about 1.2 eV off. The work and the dipole are unchecked. About a fifth of the library was added after this comparison: most of its magnets, ordered alloys and semimetals, every crystal of over 24 atoms, and those with Pr, Nd or a noble gas.", "properties": {"valence offset": {"bar": "missed, with a mean error in a change of 0.92 eV, against a bar of 0.35 and 1.76 for predicting no change", "least_change_taken_as_resolved": "0.95 eV"}, "conduction offset": {"bar": "missed, with a mean error in a change of 0.70 eV, against a bar of 0.35 and 1.42 for predicting no change", "least_change_taken_as_resolved": "0.95 eV"}}}, "known_limit": "Our DFT code often warns that a k-mesh, which is shifted off Γ, lacks the crystal's symmetry. For 107 bulk crystals with that warning, the HSE06 gaps were within 0.1 eV of VASP's. Its effect on the slabs is untested.", "warnings": ["Nothing tests how far the two crystals would react in time, or whether this interface could be grown. Other faces, endings or oxygen contents can give very different values."], "substrate": {"formula": "BaO", "space_group": "Fm-3m", "lattice_lengths_A": [5.516, 5.516, 5.516], "face": "(100)", "cells_in_the_ending": 1, "outer_planes_before_relaxing": "BaO, BaO at 2.8 Å", "on_the_relaxed_bare_face": "each element's outermost atom lies at a depth of 0.0 Å for Ba and 0.1 Å for O", "hse06_gap_eV": 3.23, "r2scan_rvv10_gap_without_spin_orbit_coupling_eV": 2.27, "spin_orbit_coupling_included": true, "bare_ionisation_energy_eV": 4.07, "bare_electron_affinity_eV": 0.84}, "film": {"formula": "LaCuOSe", "space_group": "P4/nmm", "lattice_lengths_A": [4.043, 4.043, 8.748], "face": "(102)", "cells_in_the_ending": 1, "outer_planes_before_relaxing": "CuO, LaSe at 0.6 Å, LaSe at 0.9 Å, CuO at 1.5 Å", "on_the_relaxed_bare_face": "each element's outermost atom lies at a depth of 0.0 Å for O, 0.4 Å for Se, 0.6 Å for Cu and 0.8 Å for La", "note": "The lattice lengths are the unstrained crystal's, and the bare levels the strained film's.", "hse06_gap_eV": 2.62, "r2scan_rvv10_gap_without_spin_orbit_coupling_eV": 1.82, "spin_orbit_coupling_included": true, "bare_ionisation_energy_eV": 4.51, "bare_electron_affinity_eV": 1.89}, "fit": "1 cell of LaCuOSe(102) on 3 of BaO(100), with [010] along [011], in 45.6 Å² and 98 atoms; the film is strained by −1.8% and −3.5% in the plane and +2.5% along its normal", "values": {"valence_offset_eV": 1.48, "conduction_offset_eV": 0.88, "work_of_separation_J_per_m2": 0.92, "shortest_distance_across_A": 2.02, "interface_dipole_eV": 1.93, "alignment": "staggered (type II), with the lower conduction edge in BaO and the higher valence edge in LaCuOSe"}, "standard_errors": {}, "definitions": {"valence_offset_eV": "The film's valence edge less the substrate's.", "conduction_offset_eV": "The film's conduction edge less the substrate's.", "work_of_separation_J_per_m2": "The energy to part the interface into two relaxed slabs, with the film still strained.", "shortest_distance_across_A": "The shortest distance between an atom of the substrate and one of the film.", "interface_dipole_eV": "How far joining raises the film's levels against the substrate's, from where a common vacuum level puts them."}, "search": ["the learned potential PET-MAD, with D3's dispersion, relaxed 32 placings, and has a work of separation of 1.02 J/m² for this one", "BaO ends, before relaxing and in one cell of its face, in BaO, BaO at 2.8 Å", "LaCuOSe ends, before relaxing and in one cell of its face, in CuO, LaSe at 0.6 Å, LaSe at 0.9 Å, CuO at 1.5 Å"], "other_endings": [], "bonding": "shortest distance across 2.02 Å (Cu–O, the film's atom first); contacts within 1.17 times their covalent radii and 0.7 Å of both atoms' shortest: Cu–O 2.2 per nm² at 2.02 Å, La–O 2.2 per nm² at 2.47 Å, O–Ba 2.2 per nm² at 2.82 Å, Se–Ba 6.6 per nm² at 3.30–3.45 Å, Cu–Ba 2.2 per nm² at 3.87 Å", "structure": {"cell_A": [[3.901, 0.0, 0.0], [0.0, 11.702, 0.0], [0.0, 0.0, 51.84]], "symbols": "Ba O Ba O Ba O Ba O Ba O Ba O Ba O Ba O Ba O Ba O Ba O Ba O Ba O Ba O Ba O Ba O Ba O Ba O Ba O Ba O Ba O Cu O Se La La Se Cu O Cu O Se La La Se Cu O Cu O Se La La Se Cu O Cu O Se La La Se Cu O Cu O Se La La Se Cu O Cu O Se La La Se Cu O Cu O Se La La Se Cu O", "substrate_atoms": 42, "positions_from_the_learned_potential_A": [[3.9, 3.9, 6.64], [1.95, 1.94, 6.78], [1.95, 1.95, 9.37], [3.89, 3.9, 9.31], [-0.0, 3.9, 12.15], [1.95, 1.95, 12.15], [1.95, 1.95, 14.91], [-0.0, 3.9, 14.91], [-0.0, 3.9, 17.67], [1.95, 1.95, 17.67], [1.91, 1.98, 20.45], [3.89, 3.85, 20.45], [3.81, 0.02, 23.15], [1.87, 1.97, 23.18], [3.9, 7.8, 6.64], [1.95, 5.84, 6.78], [1.95, 5.85, 9.37], [3.89, 7.81, 9.31], [-0.0, 7.8, 12.15], [1.95, 5.85, 12.15], [1.95, 5.85, 14.91], [-0.0, 7.8, 14.91], [-0.0, 7.8, 17.67], [1.95, 5.85, 17.67], [1.97, 5.8, 20.39], [0.05, 7.91, 20.49], [3.74, 3.9, 23.33], [2.15, 5.93, 22.87], [3.9, 11.7, 6.64], [1.95, 9.74, 6.78], [1.95, 9.76, 9.37], [3.89, 0.0, 9.31], [-0.0, 11.7, 12.15], [1.95, 9.75, 12.15], [1.95, 9.75, 14.91], [-0.0, 11.7, 14.91], [0.0, -0.0, 17.67], [1.95, 9.75, 17.67], [1.96, 9.74, 20.41], [3.9, 11.67, 20.46], [0.21, 7.65, 23.19], [1.85, 9.95, 23.65], [3.65, 7.48, 44.6], [3.65, 1.76, 45.2], [3.65, 5.14, 44.8], [3.65, 11.26, 44.43], [1.7, 2.7, 44.4], [1.7, 8.75, 44.32], [1.7, 6.11, 43.6], [1.7, 0.49, 43.63], [3.65, 4.97, 42.31], [3.65, 10.81, 42.16], [3.65, 2.56, 41.7], [3.65, 8.54, 41.49], [1.7, 0.05, 41.26], [1.7, 6.01, 41.13], [1.7, 3.59, 40.61], [1.7, 9.49, 40.63], [3.65, 2.28, 39.2], [3.65, 8.1, 39.16], [3.65, 11.56, 38.66], [3.65, 5.85, 38.47], [1.7, 9.03, 38.29], [1.7, 3.32, 38.1], [1.7, 0.9, 37.57], [1.7, 6.78, 37.6], [3.65, 11.29, 36.15], [3.65, 5.4, 36.12], [3.65, 8.86, 35.62], [3.65, 3.15, 35.43], [1.7, 6.33, 35.25], [1.7, 0.63, 35.06], [1.7, 9.91, 34.53], [1.7, 4.09, 34.56], [3.65, 8.59, 33.11], [3.65, 2.71, 33.08], [3.65, 6.17, 32.58], [3.65, 0.46, 32.39], [1.7, 3.64, 32.21], [1.7, 9.63, 32.02], [1.7, 7.21, 31.49], [1.7, 1.39, 31.52], [3.63, 5.86, 30.12], [3.65, 0.03, 30.02], [3.64, 3.46, 29.6], [3.65, 9.5, 29.34], [1.7, 0.94, 29.13], [1.68, 6.94, 29.05], [1.69, 4.48, 28.53], [1.7, 10.4, 28.48], [3.64, 3.12, 27.12], [3.64, 8.94, 27.0], [3.74, 0.78, 26.35], [3.59, 6.65, 26.62], [1.72, 9.82, 26.06], [1.69, 4.21, 26.09], [1.81, 1.79, 25.18], [1.65, 7.47, 25.61]], "relaxed_positions_A": [[3.9, 3.9, 6.64], [1.95, 1.94, 6.78], [1.95, 1.95, 9.37], [3.89, 3.9, 9.31], [0.0, 3.9, 12.15], [1.95, 1.95, 12.15], [1.95, 1.95, 14.91], [0.0, 3.9, 14.91], [0.0, 3.9, 17.67], [1.95, 1.95, 17.67], [1.9, 1.98, 20.45], [3.88, 3.84, 20.44], [3.8, 0.04, 23.16], [1.86, 1.96, 23.18], [3.9, 7.8, 6.64], [1.95, 5.84, 6.78], [1.95, 5.85, 9.37], [3.89, 7.81, 9.31], [0.0, 7.8, 12.15], [1.95, 5.85, 12.15], [1.95, 5.85, 14.91], [0.0, 7.8, 14.91], [0.0, 7.8, 17.67], [1.95, 5.85, 17.67], [1.94, 5.81, 20.39], [0.05, 7.91, 20.47], [3.76, 3.92, 23.31], [2.12, 5.91, 22.84], [3.9, 11.7, 6.64], [1.95, 9.74, 6.78], [1.95, 9.76, 9.37], [3.89, 0.0, 9.31], [0.0, 11.7, 12.15], [1.95, 9.75, 12.15], [1.95, 9.75, 14.91], [0.0, 11.7, 14.91], [0.0, 0.0, 17.67], [1.95, 9.75, 17.67], [1.97, 9.75, 20.43], [3.9, 11.68, 20.45], [0.19, 7.68, 23.19], [1.84, 9.93, 23.6], [3.66, 7.43, 44.63], [3.66, 1.71, 45.23], [3.66, 5.09, 44.83], [3.65, 11.21, 44.46], [1.71, 2.65, 44.43], [1.71, 8.71, 44.35], [1.71, 6.07, 43.63], [1.71, 0.44, 43.66], [3.66, 4.92, 42.33], [3.66, 10.77, 42.19], [3.66, 2.51, 41.73], [3.65, 8.49, 41.52], [1.71, 0.0, 41.29], [1.71, 5.96, 41.16], [1.71, 3.55, 40.64], [1.71, 9.44, 40.66], [3.66, 2.24, 39.22], [3.66, 8.05, 39.19], [3.66, 11.51, 38.69], [3.65, 5.8, 38.5], [1.71, 8.98, 38.32], [1.7, 3.28, 38.13], [1.71, 0.85, 37.6], [1.71, 6.74, 37.63], [3.66, 11.25, 36.18], [3.66, 5.36, 36.15], [3.66, 8.82, 35.65], [3.65, 3.11, 35.46], [1.71, 6.29, 35.28], [1.7, 0.58, 35.09], [1.71, 9.86, 34.56], [1.71, 4.04, 34.59], [3.66, 8.55, 33.14], [3.66, 2.66, 33.11], [3.66, 6.12, 32.61], [3.65, 0.41, 32.42], [1.71, 3.59, 32.24], [1.7, 9.59, 32.05], [1.71, 7.17, 31.52], [1.71, 1.35, 31.55], [3.64, 5.84, 30.15], [3.66, -0.01, 30.04], [3.65, 3.44, 29.6], [3.66, 9.46, 29.36], [1.71, 0.92, 29.15], [1.69, 6.9, 29.07], [1.7, 4.43, 28.5], [1.71, 10.37, 28.49], [3.64, 3.13, 27.09], [3.65, 8.94, 26.99], [3.72, 0.78, 26.38], [3.61, 6.66, 26.61], [1.73, 9.83, 26.06], [1.69, 4.23, 26.06], [1.81, 1.83, 25.19], [1.67, 7.48, 25.58]], "largest_force_eV_per_A": 0.016}, "notes_on_the_results": {"warnings": ["In the slab of LaCuOSe, the elements' potentials have shifted from the bulk's by amounts that differ by 0.36 eV, and their mean places its edges."]}, "run_times": ["structure search with the learned potential PET-MAD and D3 (98 atoms): 168 s on 16 vCPUs (AMD EPYC).", "r²SCAN+rVV10 potentials and edges of a bulk crystal in our DFT code, 2 runs (2 to 8 atoms): 4 to 5 s each on 16 vCPUs (AMD EPYC).", "HSE06 band edges of a bulk crystal in our DFT code, 2 runs (2 to 8 atoms): 5 to 14 s each on 16 vCPUs (AMD EPYC, Intel Xeon).", "r²SCAN+rVV10 relaxation of a slab in our DFT code, 3 runs (42 to 98 atoms): 26 to 513 s each on 16 vCPUs (AMD EPYC, Intel Xeon).", "r²SCAN+rVV10 single point of a slab in our DFT code, 3 runs (42 to 98 atoms): 17 to 132 s each on 16 vCPUs (AMD EPYC, Intel Xeon)."]}